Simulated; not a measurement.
{"material": "P-3m1 SbTe(0001) on R-3c Ga₂O₃(0001)", "family": "junctions of semiconductors and insulators", "design": {"substrate": "Ga2O3 R-3c", "film": "SbTe", "fit": 1}, "method": "Our DFT code. r²SCAN+rVV10 with PAW at 480 eV and a dipole correction, on two stoichiometric slabs that meet at one interface, in vacuum. A metal's slab is about 12 Å thick, and another's about 18 to 22 Å, or less in the densest crystals. The learned potential PET-MAD, with D3, thins the strained film, relaxes each slab's far face, and searches the placings of a few stored endings. It moves a magnetic metal, and some other magnets, only as a whole, and those thin as a usual metal does. For up to three pairs of endings, DFT then relaxes up to 6 Å on each side of the interface, with the rest of the film rigid, and the same atoms of each slab alone. The values are those of the pair with the highest work of separation less the cost of its two cuts, which is the potential's less what the bare slabs gain in DFT. Band edges are the unstrained bulk crystals' in HSE06, plus spin–orbit shifts from r²SCAN in VASP where an element is as heavy as Cu (in a magnet, only with Se, Br, Te or I). They are lined up by the atoms' potentials in each slab's middle, and followed to the interface along any field there. Where a metal's carriers enter r²SCAN's own bands, they are read just behind the relaxed atoms. The crystals were relaxed once beforehand in VASP's r²SCAN+rVV10, and PET-MAD ranked their faces.", "check_against_measurements": {"summary": "The valence offsets were compared with published measurements on 103 pairs, whatever face was measured, and the conduction offsets on 40, many of them derived from measured gaps. They were 0.91 and 0.93 eV off (root mean square). Half of the valence offsets were within 0.38 eV, but 19 missed by over 1 eV, and the worst by 3.9 eV. Sorted afterwards, those with a face that is said to be made neutral by a partly filled plane, or with a warning of a field, did no better than predicting no change, and those with a gap of over 6 eV were about 1.2 eV off. The work and the dipole are unchecked. About a fifth of the library was added after this comparison: most of its magnets, ordered alloys and semimetals, every crystal of over 24 atoms, and those with Pr, Nd or a noble gas.", "properties": {"valence offset": {"bar": "missed, with a mean error in a change of 0.92 eV, against a bar of 0.35 and 1.76 for predicting no change", "least_change_taken_as_resolved": "0.95 eV"}, "conduction offset": {"bar": "missed, with a mean error in a change of 0.70 eV, against a bar of 0.35 and 1.42 for predicting no change", "least_change_taken_as_resolved": "0.95 eV"}}}, "known_limit": "Our DFT code often warns that a k-mesh, which is shifted off Γ, lacks the crystal's symmetry. For 107 bulk crystals with that warning, the HSE06 gaps were within 0.1 eV of VASP's. Its effect on the slabs is untested.", "no_result": "The band edges of bulk SbTe couldn't be calculated, so no DFT was run on the interface. The electrons did not reach self-consistency.", "run_times": ["r²SCAN+rVV10 potentials and edges of a bulk crystal in our DFT code, 2 runs (10 to 12 atoms): 5 to 6 s each on 16 vCPUs (AMD EPYC).", "HSE06 band edges of a bulk crystal in our DFT code, 2 runs (10 to 12 atoms): 7 to 38 s each on 16 vCPUs (AMD EPYC).", "structure search with the learned potential PET-MAD and D3 (168 atoms): 632 s on 16 vCPUs (Intel Xeon)."]}